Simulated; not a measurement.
{"material": "Fm-3m LaH₂(110) on Fd-3m Lu₂Sn₂O₇(110)", "family": "metals on semiconductors and insulators", "design": {"substrate": "Lu2Sn2O7", "film": "LaH2", "fit": 1}, "method": "One abrupt interface between two stoichiometric slabs in vacuum, at 0 K, with the film strained to the substrate. Each crystal was relaxed beforehand in r²SCAN+rVV10 in VASP. The learned potential PET-MAD ranked its faces and endings, and with D3 chose the arrangement, and but for a ferromagnet set the film's thinning and inner displacements and each slab's far face, which DFT holds as they are. r²SCAN+rVV10 in our DFT code (PAW, 480 eV, dipole correction) relaxed up to 6 Å on each side of the interface, and the same atoms of each slab alone, for up to three pairs of endings. The values are those of the pair with the highest work of separation less what its two cuts cost in the potential. Band edges are those of the unstrained bulk crystals in HSE06, plus any spin–orbit shift from r²SCAN in VASP, lined up by the atoms' potentials in each slab's middle, and followed to the interface along any field there.", "check_against_measurements": {"summary": "The barriers were compared with published measurements on 249 pairs, whatever face was measured and with a pair's two barriers related by its measured gap, and were 0.45 eV off for electrons and 0.53 for holes (root mean square), with the largest misses on wide gaps. Their differences between two substrates under one metal beat predicting none, though for electrons only narrowly without the gaps of over 5 eV, but those between two metals on one substrate didn't: they were 0.44 eV off against 0.38, though 70% of those measured at 0.2 eV or more had the right sign. The works were compared with those of 62 pairs, mostly from liquid drops on ceramics or glass and then raised by 28% (the median by which the solid metals' calculated surface energies exceed their liquids' measured surface tensions), and were 0.76 J/m² too high on average, most of all on nitrides, SiC and diamond, and their differences were worse than predicting none (1.04 against 0.54 J/m²). The dipole is unchecked. Where two metals' barriers were calculated to differ by 0.65 eV or more, the measured difference was typically a third of that, so a ranking of metals is the calculation's, and may not hold in real contacts. The 25 electron barriers that were calculated at 0.6 eV or less, with 1.5 eV or more for holes, were 0.5 eV too low on average. About a fifth of the library was added after this comparison: most of its magnets, ordered alloys and semimetals, every crystal of over 24 atoms, and those with Pr, Nd or a noble gas. Eleven electron barriers with those metals, seven of them Cr's, were then 0.77 eV off, or 0.43 without Cr on BN, which was 2.2 eV too low. Three more were stopped unfinished.", "properties": {"electron barrier": {"bar": "missed, with an error in a change of substrate of 0.63 eV, against a bar of 0.40 and 1.31 for predicting no change", "least_change_taken_as_resolved": "0.65 eV"}, "hole barrier": {"bar": "missed, with an error in a change of substrate of 0.80 eV, against a bar of 0.40 and 1.71 for predicting no change", "least_change_taken_as_resolved": "0.8 eV"}}, "failed": {"a barrier's change between two metals on one substrate": "an error of 0.44 eV, against a bar of 0.40 and 0.38 for predicting no change", "work of separation": "an error in a change of 1.04 J/m², against a bar of 0.45 and 0.54 for predicting no change"}}, "warnings": ["The 4f electrons of Lu are held in the core, as for a trivalent atom.", "Nothing tests whether the two crystals would react, or whether this interface could be grown. Other faces, endings or oxygen contents can give very different values."], "caution": "Some of these results are doubtful; see the notes after them.", "substrate": {"formula": "Lu2Sn2O7", "space_group": "Fd-3m", "lattice_lengths_A": [10.24, 10.24, 10.24], "face": "(110)", "cells_in_the_ending": 1, "outer_planes_before_relaxing": "LuSnO₂, O₂ at 0.5 Å, Lu₂Sn₂O₆ at 2.0 Å", "hse06_gap_eV": 4.45, "spin_orbit_coupling_included": true, "bare_ionisation_energy_eV": 7.24, "bare_electron_affinity_eV": 2.78}, "film": {"formula": "LaH2", "space_group": "Fm-3m", "lattice_lengths_A": [5.651, 5.651, 5.651], "face": "(110)", "cells_in_the_ending": 1, "outer_planes_before_relaxing": "LaH₂, LaH₂ at 2.0 Å", "bare_work_function_eV": 1.89}, "fit": "3 cells of LaH₂(110) on 1 of Lu₂Sn₂O₇(110), with [1-1-2] along [1-10], in 74.1 Å² and 164 atoms; the film is strained by +4.6% and +4.6% in the plane and −1.8% along its normal", "values": {"electron_barrier_eV": 0.7, "hole_barrier_eV": 3.75, "work_of_separation_J_per_m2": 2.2, "shortest_distance_across_A": 2.17, "interface_dipole_eV": -1.6}, "standard_errors": {}, "definitions": {"electron_barrier_eV": "The substrate's conduction edge less the Fermi level.", "hole_barrier_eV": "The Fermi level less the substrate's valence edge.", "work_of_separation_J_per_m2": "The energy to part the interface into two relaxed slabs, with the film still strained.", "shortest_distance_across_A": "The shortest distance between an atom of the substrate and one of the film.", "interface_dipole_eV": "How far joining raises the film's levels against the substrate's, from where a common vacuum level puts them."}, "search": ["the learned potential PET-MAD, with D3's dispersion, relaxed 32 placings, and has a work of separation of 2.01 J/m² for this one", "Lu₂Sn₂O₇ ends, before relaxing and in one cell of its face, in LuSnO₂, O₂ at 0.5 Å, Lu₂Sn₂O₆ at 2.0 Å", "LaH₂ ends, before relaxing and in one cell of its face, in LaH₂, LaH₂ at 2.0 Å"], "other_endings": [], "bonding": "shortest distance across 2.17 Å (La–O, the film's atom first); contacts within 1.17 times their covalent radii and 0.7 Å of both atoms' shortest: La–O 6.7 per nm² at 2.17–2.36 Å, H–Lu 1.3 per nm² at 2.20 Å", "structure": {"cell_A": [[7.241, 0.0, 0.0], [0.0, 10.24, 0.0], [0.0, 0.0, 43.2]], "symbols": "O O Lu Sn O O Lu Lu Sn Sn O O O O O O O O O O Lu Lu Sn Sn O O O O Lu Lu Sn Sn O O O O O O O O O O Lu Lu Sn Sn O O O O Lu Lu Sn Sn O O O O O O O O O O Lu Lu Sn Sn O O O O Lu Lu Sn Sn O O O O O O O O O O Lu Lu Sn Sn O O O O Lu Lu Sn Sn O O O O O O O O Lu Sn O O La H H La H H La H H La H H La H H La H H La H H La H H La H H La H H La H H La H H La H H La H H La H H La H H La H H La H H", "substrate_atoms": 110, "positions_from_the_learned_potential_A": [[5.52, 7.59, 6.79], [1.72, 7.59, 6.78], [3.62, 8.93, 7.09], [7.24, 8.69, 6.98], [1.47, 10.15, 7.12], [5.76, 10.15, 7.12], [1.82, 6.45, 8.79], [5.42, 6.45, 8.79], [1.73, 1.21, 8.65], [5.51, 1.21, 8.65], [3.62, 7.94, 8.88], [7.24, 5.31, 8.85], [7.24, 2.2, 8.57], [3.62, 0.84, 8.13], [7.24, 8.06, 8.85], [3.62, 5.1, 8.64], [1.66, 0.01, 10.28], [2.06, 2.61, 10.1], [5.17, 2.61, 10.09], [5.58, 0.01, 10.28], [7.24, 3.9, 10.4], [3.62, 8.85, 10.79], [0.0, 9.01, 10.6], [3.62, 3.92, 10.32], [5.68, 7.73, 10.91], [5.18, 5.11, 10.84], [2.05, 5.11, 10.84], [1.56, 7.73, 10.9], [5.41, 1.36, 12.35], [1.83, 1.36, 12.35], [5.45, 6.37, 12.39], [1.79, 6.37, 12.39], [7.24, 2.58, 12.32], [3.62, 0.04, 12.43], [3.62, 7.31, 12.42], [7.24, 5.46, 12.4], [3.62, 2.96, 12.28], [0.0, 9.95, 12.37], [5.19, 5.12, 13.95], [5.67, 7.68, 13.95], [1.57, 7.68, 13.95], [2.05, 5.12, 13.95], [3.62, 8.96, 14.19], [0.0, 3.84, 14.19], [3.62, 3.84, 14.19], [0.0, 8.96, 14.19], [2.05, 2.56, 14.43], [1.57, 0.0, 14.43], [5.67, 10.24, 14.43], [5.19, 2.56, 14.43], [1.81, 6.4, 16.0], [5.43, 6.4, 16.0], [1.81, 1.28, 16.0], [5.43, 1.28, 16.0], [3.62, 7.68, 16.0], [0.0, 5.12, 16.0], [0.0, 2.22, 16.0], [3.62, 0.34, 16.0], [0.0, 8.02, 16.0], [3.62, 4.78, 16.0], [1.57, 0.0, 17.57], [2.05, 2.56, 17.57], [5.19, 2.56, 17.57], [5.67, 0.0, 17.57], [0.0, 3.84, 17.81], [3.62, 8.96, 17.81], [0.0, 8.96, 17.81], [3.62, 3.84, 17.81], [5.67, 7.68, 18.05], [5.19, 5.12, 18.05], [2.05, 5.12, 18.05], [1.57, 7.68, 18.05], [5.45, 1.3, 19.51], [1.8, 1.31, 19.55], [5.43, 6.4, 19.6], [1.8, 6.39, 19.58], [7.24, 2.58, 19.67], [3.63, 0.07, 19.55], [3.62, 7.34, 19.6], [7.23, 5.47, 19.68], [3.65, 2.91, 19.82], [7.22, 9.94, 19.66], [5.09, 5.18, 21.22], [5.72, 7.76, 21.1], [1.51, 7.76, 21.08], [2.15, 5.14, 21.15], [3.64, 8.9, 21.16], [7.22, 3.99, 21.46], [3.63, 3.85, 21.74], [7.24, 9.05, 21.5], [1.88, 2.75, 22.08], [1.66, 0.06, 21.71], [5.65, 0.1, 21.84], [5.36, 2.79, 22.23], [1.78, 6.47, 22.94], [5.44, 6.49, 23.11], [1.72, 1.21, 23.37], [5.57, 1.24, 23.52], [3.64, 7.84, 22.93], [0.0, 5.28, 23.12], [0.09, 2.04, 24.3], [3.63, 0.93, 23.82], [7.2, 8.0, 23.31], [3.54, 5.03, 23.58], [1.6, 9.87, 24.63], [5.6, 9.96, 24.9], [3.58, 8.93, 24.7], [0.37, 8.36, 25.3], [4.91, 7.07, 25.3], [2.09, 7.18, 25.02], [4.4, 2.75, 36.2], [4.27, 0.28, 36.41], [2.12, 1.8, 36.42], [0.78, 2.74, 34.54], [3.12, 3.64, 34.49], [5.68, 1.84, 34.49], [4.41, 2.75, 32.53], [4.39, 0.19, 32.53], [2.0, 1.88, 32.53], [0.75, 2.77, 30.6], [3.1, 3.7, 30.6], [5.65, 1.86, 30.6], [4.33, 2.77, 28.71], [4.2, 0.35, 28.91], [1.94, 1.91, 28.61], [0.61, 2.65, 26.64], [2.99, 3.29, 26.66], [5.64, 1.86, 26.96], [6.81, 6.16, 36.2], [6.68, 3.69, 36.41], [4.53, 5.21, 36.42], [3.2, 6.16, 34.54], [5.54, 7.06, 34.49], [0.85, 5.26, 34.49], [6.82, 6.16, 32.53], [6.8, 3.61, 32.53], [4.42, 5.3, 32.53], [3.27, 6.21, 30.47], [5.64, 6.94, 30.61], [0.81, 5.34, 30.48], [6.82, 6.21, 28.56], [6.74, 3.63, 28.59], [4.42, 5.27, 28.36], [3.39, 5.62, 25.94], [4.83, 7.96, 28.77], [0.82, 5.04, 26.78], [1.99, 9.57, 36.2], [1.85, 7.11, 36.41], [6.95, 8.63, 36.42], [5.61, 9.57, 34.54], [0.71, 0.23, 34.49], [3.26, 8.67, 34.49], [1.99, 9.57, 32.53], [1.97, 7.02, 32.53], [6.83, 8.71, 32.53], [5.58, 9.48, 30.64], [0.72, 0.24, 30.6], [3.21, 8.68, 30.64], [1.98, 9.58, 28.7], [1.92, 7.06, 28.58], [7.01, 8.66, 28.8], [5.6, 9.73, 27.2], [0.51, 0.41, 27.24], [3.35, 9.16, 26.81]], "relaxed_positions_A": [[5.52, 7.59, 6.79], [1.72, 7.59, 6.78], [3.62, 8.93, 7.09], [7.24, 8.69, 6.98], [1.47, 10.15, 7.12], [5.76, 10.15, 7.12], [1.82, 6.45, 8.79], [5.42, 6.45, 8.79], [1.73, 1.21, 8.65], [5.51, 1.21, 8.65], [3.62, 7.94, 8.88], [7.24, 5.31, 8.85], [7.24, 2.2, 8.57], [3.62, 0.84, 8.13], [7.24, 8.06, 8.85], [3.62, 5.1, 8.64], [1.66, 0.01, 10.28], [2.06, 2.61, 10.1], [5.17, 2.61, 10.09], [5.58, 0.01, 10.28], [7.24, 3.9, 10.4], [3.62, 8.85, 10.79], [0.0, 9.01, 10.6], [3.62, 3.92, 10.32], [5.68, 7.73, 10.91], [5.18, 5.11, 10.84], [2.05, 5.11, 10.84], [1.56, 7.73, 10.9], [5.41, 1.36, 12.35], [1.83, 1.36, 12.35], [5.45, 6.37, 12.39], [1.79, 6.37, 12.39], [7.24, 2.58, 12.32], [3.62, 0.04, 12.43], [3.62, 7.31, 12.42], [7.24, 5.46, 12.4], [3.62, 2.96, 12.28], [0.0, 9.95, 12.37], [5.19, 5.12, 13.95], [5.67, 7.68, 13.95], [1.57, 7.68, 13.95], [2.05, 5.12, 13.95], [3.62, 8.96, 14.19], [0.0, 3.84, 14.19], [3.62, 3.84, 14.19], [0.0, 8.96, 14.19], [2.05, 2.56, 14.43], [1.57, 0.0, 14.43], [5.67, 10.24, 14.43], [5.19, 2.56, 14.43], [1.81, 6.4, 16.0], [5.43, 6.4, 16.0], [1.81, 1.28, 16.0], [5.43, 1.28, 16.0], [3.62, 7.68, 16.0], [0.0, 5.12, 16.0], [0.0, 2.22, 16.0], [3.62, 0.34, 16.0], [0.0, 8.02, 16.0], [3.62, 4.78, 16.0], [1.57, 0.0, 17.57], [2.05, 2.56, 17.57], [5.19, 2.56, 17.57], [5.67, 0.0, 17.57], [0.0, 3.84, 17.81], [3.62, 8.96, 17.81], [0.0, 8.96, 17.81], [3.62, 3.84, 17.81], [5.67, 7.68, 18.05], [5.19, 5.12, 18.05], [2.05, 5.12, 18.05], [1.57, 7.68, 18.05], [5.43, 1.32, 19.62], [1.79, 1.29, 19.61], [5.41, 6.4, 19.6], [1.82, 6.4, 19.58], [7.23, 2.56, 19.58], [3.62, 0.06, 19.53], [3.61, 7.4, 19.6], [7.23, 5.45, 19.61], [3.59, 2.89, 19.71], [7.27, 9.93, 19.63], [5.09, 5.12, 21.14], [5.73, 7.7, 21.11], [1.49, 7.69, 21.09], [2.11, 5.08, 21.1], [3.68, 9.03, 21.3], [7.19, 3.97, 21.34], [3.6, 3.78, 21.62], [7.24, 9.0, 21.47], [1.87, 2.6, 21.87], [1.61, 0.01, 21.71], [5.64, 0.0, 21.63], [5.3, 2.62, 21.82], [1.75, 6.41, 22.89], [5.42, 6.41, 23.04], [1.86, 1.18, 23.4], [5.66, 1.14, 23.38], [3.61, 7.71, 22.87], [-0.02, 5.22, 22.99], [1.9, 2.58, 24.81], [3.73, 0.42, 23.29], [7.18, 7.95, 23.3], [3.58, 4.91, 23.39], [1.63, 9.83, 24.69], [5.47, 9.77, 25.07], [3.59, 8.73, 24.7], [0.35, 8.3, 25.29], [4.88, 6.85, 25.15], [2.03, 7.04, 24.98], [4.48, 2.72, 36.34], [4.34, 0.26, 36.55], [2.19, 1.78, 36.56], [0.86, 2.72, 34.68], [3.2, 3.62, 34.63], [5.75, 1.82, 34.63], [4.48, 2.72, 32.67], [4.46, 0.17, 32.67], [2.08, 1.86, 32.67], [0.83, 2.71, 30.76], [3.18, 3.67, 30.77], [5.75, 1.8, 30.78], [4.48, 2.8, 28.9], [4.3, 0.4, 29.04], [2.13, 1.79, 28.83], [0.95, 2.54, 26.76], [3.13, 3.37, 27.15], [5.78, 1.89, 27.08], [6.89, 6.14, 36.34], [6.76, 3.67, 36.55], [4.61, 5.19, 36.56], [3.27, 6.13, 34.68], [5.62, 7.04, 34.63], [0.93, 5.23, 34.63], [6.9, 6.14, 32.67], [6.88, 3.59, 32.67], [4.49, 5.27, 32.67], [3.35, 6.18, 30.61], [5.73, 6.96, 30.72], [0.91, 5.28, 30.63], [7.0, 6.1, 28.69], [6.86, 3.64, 28.8], [4.61, 5.27, 28.55], [3.37, 5.29, 25.71], [4.52, 8.2, 28.96], [0.98, 4.98, 26.94], [2.06, 9.55, 36.34], [1.93, 7.08, 36.55], [7.02, 8.61, 36.56], [5.69, 9.55, 34.68], [0.79, 0.21, 34.63], [3.34, 8.65, 34.63], [2.07, 9.55, 32.67], [2.05, 7.0, 32.67], [6.91, 8.69, 32.67], [5.65, 9.49, 30.77], [0.79, 0.17, 30.73], [3.28, 8.67, 30.85], [2.13, 9.46, 28.84], [1.95, 7.04, 28.83], [7.05, 8.58, 28.9], [5.63, 9.76, 27.25], [0.61, 0.29, 27.42], [3.36, 9.11, 26.85]], "largest_force_eV_per_A": 0.035}, "notes_on_the_results": {"known_limit": "An outer plane is only partly filled on Lu₂Sn₂O₇(110) (which keeps LuSnO₂ of a plane of Lu₂Sn₂O₄). Such a face's bare levels may be far from a real surface's, and so may the line-up where the crystals hardly bond. The crystals have begun to react or mix, which the values include, where atoms have lost at least half of their shortest bonds to their own crystal and are bonded to the other: 2 O of Lu₂Sn₂O₇ (from Sn to La) and 1 La of LaH₂ (from H to O). Against measurements of liquid metals on crystals with a gap, this method's works of separation did worse than predicting no change. They are those of ideal, clean faces, and can be many times the measured ones, above all on diamond, SiC and nitrides. Where our DFT code holds a lanthanide's 4f shell in the core, it uses pslibrary's PAW files with an added f projector. That projector was set by agreement with VASP, so a repeat in VASP isn't wholly independent.", "warnings": ["The slab of Lu₂Sn₂O₇ carries a field, by which its levels are put 0.16 eV lower at the interface than in its middle. The values are less sure for that.", "The interface has rearranged, moving an atom of O in Lu₂Sn₂O₇ by 2.5 Å and an atom of H in LaH₂ by 2.7 Å. The work includes that, and another search could end elsewhere."]}, "run_times": ["structure search with the learned potential PET-MAD and D3 (164 atoms): 600 s on 16 vCPUs (AMD EPYC).", "r²SCAN+rVV10 potentials and edges of a bulk crystal in our DFT code (22 atoms): 13 s on 16 vCPUs (Intel Xeon).", "HSE06 band edges of a bulk crystal in our DFT code (22 atoms): 126 s on 60 vCPUs (AMD EPYC).", "r²SCAN+rVV10 relaxation of a slab in our DFT code, 2 runs (110 to 164 atoms): 183 to 2,020 s each on 16 vCPUs (AMD EPYC).", "r²SCAN+rVV10 single point of a slab in our DFT code, 2 runs (110 to 164 atoms): 394 to 7,727 s each on 16 vCPUs (AMD EPYC, Intel Xeon).", "r²SCAN+rVV10 relaxation of a slab in our DFT code (54 atoms): 29 s on 16 vCPUs (AMD EPYC).", "r²SCAN+rVV10 single point of a slab in our DFT code (54 atoms): 37 s on 16 vCPUs (AMD EPYC)."]}